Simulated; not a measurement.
{"subject": "Diffusion of B along the coincidence interface of Rh(111) with Ta-terminated WC-type TaN(0001)", "series": ["Solutes and the host's own atoms diffusing along the coincidence interface of Rh(111) with Ta-terminated WC-type TaN(0001), in which the moving element changes", "Diffusion of B along interfaces of Rh (fcc), in which the liner or cap changes"], "method": "Plane-wave PAW r²SCAN, at a cutoff of 510 eV, with no spin–orbit coupling, zero-point energy, tunnelling or entropy. The periodic cell has 187 sites and one defect, 10.7 Å from its images. Its size is fixed, as are the atoms at its second interface, 13.3 Å away through the Rh and 10.9 Å on the other side. The perfect crystal's cell has 108 sites, and meshes that are about as dense. A learned potential proposed the defect's forms and the hops between them, some of several atoms at once, from 4.5 Å into the Rh, where heights are negative, to 1.0 Å beyond the interface. The guest wasn't tried on the sites of the TaN or inside that, where it may lie lower. An optimiser of ours then relaxed on r²SCAN's forces the forms that might be lowest, and the forms and saddles of the lowest routes, aiming at 0.03 eV/Å, on 4 k-points and with a Gaussian smearing of 0.25 eV. Those runs had no spin. Hops in which atoms pass from site to site in a ring round the cell were left out. Each relaxed hop was traced from end to end, in steps that move no atom by more than about 1 Å, so a short one may have no points but its ends and its top. No frequencies were calculated. Each energy is a single point on 25 k-points, with a search for lower electronic states, extrapolated from a smearing of 0.15 eV. There the program solves a few k-points and interpolates to the rest, and the search's trials take a coarser mesh. The other methods are such single points on r²SCAN's deciding structures, on 25 k-points, scaled to their own volume of Rh: PBEsol (480 eV, lengths × 0.9943) and RPBE (480 eV, lengths × 1.0142). Lengths, charges and moments are r²SCAN's. A route is a chain of hops that carries B on without end, at least partly along the named direction, and its migration barrier is its highest point over that defect's lowest form. Each activation energy counts from the lowest state in its own cell, so where the interface binds the mover it can have a higher one than the crystal and still carry more. An activation energy adds the cost of forming that defect from the lowest state of B in the same cell, with the host's atoms taken from or given to the perfect crystal. B was made to travel only as an interstitial.", "known_errors": "In random cases without a gap, a second search, twice as hard and on another potential, changed the easiest direction's value by 0.03 eV on average (2% of the mean value), and by over 0.1 eV in 4 of 32, and the other direction's by 0.02 eV on average (1% of the mean value), and by over 0.1 eV in 3 of 32. In tests, mostly of metals' grain boundaries, a new search in a cell of about twice the area changed the easiest direction's value by 0.15 eV on average (8% of the mean value), and by over 0.1 eV in 7 of 12, and the other direction's by 0.13 eV on average (6% of the mean value), and by over 0.1 eV in 3 of 11. One ordered boundary or interface at 0 K isn't a real one, which is more disordered and has many routes.", "lab_check": "This sort missed its lab check, of activation energies along wires' interfaces. Differences between liners or caps were off by 0.39 eV, or 128% of their measured size. Real liners and caps are often amorphous, and ours are crystals.", "clean_interface": {"method": "r²SCAN", "surface_cells_of_wire_and_partner": [16, 13], "angle_between_their_shortest_lattice_vectors_deg": 13.9, "wire_strain_percent": 0, "partner_principal_strains_percent": [1.5, 1.5], "wire_thickness_A": 13.3, "partner_thickness_A": 10.9, "wire_atoms_in_a_full_layer": 16, "wire_atoms_added_at_the_interface": 0, "wires_outer_layers": [{"atoms": 16, "spacing_from_the_partners_first_layer_A": 2.23}], "pairs_across_the_interface": {"Rh-N": {"shortest_A": 3.6}, "Rh-Ta": {"shortest_A": 2.46, "within_3.74_A": {"pairs_per_nm2": 54.0, "mean_A": 2.97}}}, "work_of_separation_J_m2": 5.8, "work_of_parting_one_layer_within_the_wire_J_m2": 3.48, "found_by": "learned potentials' searches over translations and the number of the wire's atoms, with the lowest forms relaxed in r²SCAN. The orientation and termination were chosen, and the interface was kept sharp."}, "in_the_perfect_crystal": [{"defect": "B on a site", "searched": {"PET-MAD": {"starts": 5, "forms": 1}, "r²SCAN": {"forms": 1}}, "forms": [{"form": "A", "B": {"neighbours_A": {"Rh": [2.03, 2.03, 2.03, 2.03]}, "next_atom_beyond_those_A": 2.49, "Voronoi_volume_A3": 12.1, "from_the_nearest_Rh_site_A": 1.3, "Bader_charge_e": 0.33}, "over_the_lowest_form_eV": {"r²SCAN": 0.0}}], "lowest_form_over_the_lowest_state_of_B_here_eV": {"r²SCAN": 1.23, "PBEsol": 1.35, "RPBE": 1.25}}, {"defect": "B as an interstitial", "searched": {"PET-MAD": {"starts": 23, "forms": 2, "paths": 8}, "r²SCAN": {"forms": 2, "paths": 1, "further_tops_looked_at": 4}}, "forms": [{"form": "A", "B": {"neighbours_A": {"Rh": [2.03, 2.03, 2.03, 2.03, 2.03, 2.03]}, "next_atom_beyond_those_A": 3.32, "Voronoi_volume_A3": 8.3, "Bader_charge_e": 0.31}, "over_the_lowest_form_eV": {"r²SCAN": 0.0}}], "lowest_form_over_the_lowest_state_of_B_here_eV": {"r²SCAN": 0.0, "PBEsol": 0.0, "RPBE": 0.0}, "main_hops": [{"hop": 1, "between_forms": ["A", "A"], "atoms_that_move_A": [["B", 2.69]], "B_at_the_top": {"neighbours_A": {"Rh": [1.88, 1.88, 1.88, 1.98]}, "next_atom_beyond_those_A": 2.97, "Voronoi_volume_A3": 10.0, "Bader_charge_e": 0.87}, "top_over_its_two_ends_eV": {"r²SCAN": [2.17, 2.17]}, "top_over_the_lowest_form_eV": {"r²SCAN": 2.17}}], "lowest_route_in_any_direction": {"hops_in_a_repeat": 1, "repeat_A": 2.69, "highest_hop": 1, "migration_barrier_eV": {"r²SCAN": 2.17, "PBEsol": 2.31, "RPBE": 2.04}}}], "at_the_interface": [{"defect": "B on a site", "searched": {"PET-MAD": {"starts": 28, "forms": 13}, "r²SCAN": {"forms": 1}}, "forms": [{"form": "A", "B": {"height_A": -1.6, "neighbours_A": {"Rh": [2.12, 2.17, 2.18, 2.21, 2.21]}, "next_atom_beyond_those_A": 2.52, "Voronoi_volume_A3": 10.6, "from_the_nearest_Rh_site_A": 0.8, "Bader_charge_e": 0.03}, "host_atoms_well_off_their_sites": 1, "over_the_lowest_form_eV": {"r²SCAN": 0.0}}], "lowest_form_over_the_lowest_state_of_B_here_eV": {"r²SCAN": 0.9, "PBEsol": 0.89, "RPBE": 0.98}}, {"defect": "B as an interstitial", "searched": {"PET-MAD": {"starts": 133, "forms": 24, "paths": 325}, "r²SCAN": {"forms": 7, "paths": 8, "further_tops_looked_at": 4}}, "forms": [{"form": "A", "B": {"height_A": -2.25, "neighbours_A": {"Rh": [2.0, 2.01, 2.02, 2.07, 2.09, 2.1]}, "next_atom_beyond_those_A": 3.21, "Voronoi_volume_A3": 8.6, "Bader_charge_e": 0.26}, "over_the_lowest_form_eV": {"r²SCAN": 0.0}}, {"form": "B", "B": {"height_A": -4.38, "neighbours_A": {"Rh": [2.02, 2.02, 2.02, 2.05, 2.05, 2.05]}, "next_atom_beyond_those_A": 3.28, "Voronoi_volume_A3": 8.4, "Bader_charge_e": 0.3}, "over_the_lowest_form_eV": {"r²SCAN": 0.04}}, {"form": "C", "B": {"height_A": -2.3, "neighbours_A": {"Rh": [2.01, 2.01, 2.02, 2.05, 2.06, 2.08]}, "next_atom_beyond_those_A": 3.28, "Voronoi_volume_A3": 8.5, "Bader_charge_e": 0.26}, "over_the_lowest_form_eV": {"r²SCAN": 0.06}}, {"form": "D", "B": {"height_A": -2.28, "neighbours_A": {"Rh": [1.99, 2.03, 2.03, 2.05, 2.07, 2.1]}, "next_atom_beyond_those_A": 3.24, "Voronoi_volume_A3": 8.6, "Bader_charge_e": 0.25}, "over_the_lowest_form_eV": {"r²SCAN": 0.17}}, {"form": "E", "B": {"height_A": -2.31, "neighbours_A": {"Rh": [1.98, 2.03, 2.04, 2.05, 2.06, 2.06]}, "next_atom_beyond_those_A": 3.23, "Voronoi_volume_A3": 8.4, "Bader_charge_e": 0.28}, "over_the_lowest_form_eV": {"r²SCAN": 0.19}}, {"form": "F", "B": {"height_A": -2.26, "neighbours_A": {"Rh": [1.98, 2.03, 2.04, 2.05, 2.08, 2.1]}, "next_atom_beyond_those_A": 3.3, "Voronoi_volume_A3": 8.6, "Bader_charge_e": 0.25}, "over_the_lowest_form_eV": {"r²SCAN": 0.19}}, {"form": "G", "B": {"height_A": -2.36, "neighbours_A": {"Rh": [2.01, 2.01, 2.01, 2.04, 2.04, 2.04]}, "next_atom_beyond_those_A": 3.28, "Voronoi_volume_A3": 8.3, "Bader_charge_e": 0.29}, "over_the_lowest_form_eV": {"r²SCAN": 0.31}}], "lowest_form_over_the_lowest_state_of_B_here_eV": {"r²SCAN": 0.0, "PBEsol": 0.0, "RPBE": 0.0}, "main_hops": [{"hop": 1, "between_forms": ["G", "E"], "atoms_that_move_A": [["B", 2.71]], "B_at_the_top": {"height_A": -2.13, "neighbours_A": {"Rh": [1.87, 1.89, 2.13, 2.23, 2.27, 2.3]}, "next_atom_beyond_those_A": 2.91, "Voronoi_volume_A3": 9.3, "Bader_charge_e": 0.46}, "top_over_its_two_ends_eV": {"r²SCAN": [1.34, 1.46]}, "top_over_the_lowest_form_eV": {"r²SCAN": 1.65}}, {"hop": 2, "between_forms": ["D", "F"], "atoms_that_move_A": [["B", 2.75]], "B_at_the_top": {"height_A": -2.22, "neighbours_A": {"Rh": [1.84, 1.88, 2.18, 2.21, 2.23, 2.25]}, "next_atom_beyond_those_A": 3.04, "Voronoi_volume_A3": 9.1, "Bader_charge_e": 0.51}, "top_over_its_two_ends_eV": {"r²SCAN": [1.51, 1.48]}, "top_over_the_lowest_form_eV": {"r²SCAN": 1.67}}, {"hop": 3, "between_forms": ["A", "F"], "atoms_that_move_A": [["B", 2.56]], "B_at_the_top": {"height_A": -1.84, "neighbours_A": {"Rh": [1.87, 1.89, 2.03, 2.05]}, "next_atom_beyond_those_A": 2.78, "Voronoi_volume_A3": 10.1, "Bader_charge_e": 0.69}, "top_over_its_two_ends_eV": {"r²SCAN": [1.74, 1.54]}, "top_over_the_lowest_form_eV": {"r²SCAN": 1.74}}, {"hop": 4, "between_forms": ["A", "C"], "atoms_that_move_A": [["B", 2.69]], "B_at_the_top": {"height_A": -1.89, "neighbours_A": {"Rh": [1.86, 1.88, 1.96, 2.17]}, "next_atom_beyond_those_A": 2.67, "Voronoi_volume_A3": 10.1, "Bader_charge_e": 0.74}, "top_over_its_two_ends_eV": {"r²SCAN": [1.9, 1.84]}, "top_over_the_lowest_form_eV": {"r²SCAN": 1.9}}], "lowest_route_along_[-101]": {"hops_in_a_repeat": 8, "repeat_A": {"[-101]": 5.37, "[1-21]": 9.31}, "highest_hop": 4, "migration_barrier_eV": {"r²SCAN": 1.9, "PBEsol": 1.98, "RPBE": 1.76}}, "lowest_route_along_[1-21]": {"hops_in_a_repeat": 8, "repeat_A": {"[-101]": 5.37, "[1-21]": 9.31}, "highest_hop": 4, "migration_barrier_eV": {"r²SCAN": 1.9, "PBEsol": 1.98, "RPBE": 1.76}}}], "result": {"in the perfect crystal": {"carried_in_r²SCAN_by": "B as an interstitial", "activation_energy_eV": {"r²SCAN": 2.17, "PBEsol": 2.31, "RPBE": 2.04}}, "along [-101]": {"carried_in_r²SCAN_by": "B as an interstitial", "activation_energy_eV": {"r²SCAN": 1.9, "PBEsol": 1.98, "RPBE": 1.76}}, "along [1-21]": {"carried_in_r²SCAN_by": "B as an interstitial", "activation_energy_eV": {"r²SCAN": 1.9, "PBEsol": 1.98, "RPBE": 1.76}}, "segregation_energy_eV_negative_if_bound": {"r²SCAN": -0.27, "PBEsol": -0.29, "RPBE": -0.28}, "easiest_top_over_the_lowest_state_in_the_perfect_crystal_eV": {"r²SCAN": 1.63, "PBEsol": 1.69, "RPBE": 1.48}, "easiest_direction_less_the_perfect_crystal_eV": {"r²SCAN": -0.27, "PBEsol": -0.33, "RPBE": -0.29}, "agreement": "The methods agree on the sign. In r²SCAN, PBEsol and RPBE the activation energy is lower along the interface. They span 0.06 eV, or 18% of the largest.", "with_the_segregation_energy_counted": {"about": "That difference plus the segregation energy is the change in the activation energy of the flux of B, while it's dilute and in equilibrium with the perfect crystal. A strongly bound one soon fills its sites, and then gains less.", "easiest_direction_less_the_perfect_crystal_eV": {"r²SCAN": -0.54, "PBEsol": -0.62, "RPBE": -0.57}, "agreement": "The methods agree on the sign. In r²SCAN, PBEsol and RPBE that flux has a lower activation energy along the interface. They span 0.08 eV, or 13% of the largest."}, "log10_rates": {"about": "The common logarithm of (kT/h) exp(−E/kT), per second, with that activation energy as E. The prefactor is assumed, and entropies and correlation are left out, so it may be off by a few powers of ten.", "at_100_C": {"easiest direction": {"r²SCAN": -12.8, "PBEsol": -13.9, "RPBE": -10.9, "spread": 3.0}, "perfect crystal": {"r²SCAN": -16.4, "PBEsol": -18.3, "RPBE": -14.7, "spread": 3.6}}, "at_400_C": {"easiest direction": {"r²SCAN": -1.1, "PBEsol": -1.7, "RPBE": -0.0, "spread": 1.7}, "perfect crystal": {"r²SCAN": -3.1, "PBEsol": -4.1, "RPBE": -2.1, "spread": 2.0}}}}, "structures": {"of": "B as an interstitial, at the interface, relaxed in r²SCAN", "cell_A": [[10.7495, 0.0, 0.0], [-5.3747, 9.3093, 0.0], [-5.3747, 3.1031, 24.1894]], "interface_at_z_A": 12.09, "symbols": "Rh Rh Rh Rh Rh Rh Rh Rh Rh Rh Rh Rh Rh Rh Rh Rh N N N N N N N N N N N N N Ta Ta Ta Ta Ta Ta Ta Ta Ta Ta Ta Ta Ta Rh Rh Rh Rh Rh Rh Rh Rh Rh Rh Rh Rh Rh Rh Rh Rh Rh Rh Rh Rh Rh Rh Rh Rh Rh Rh Rh Rh Rh Rh Rh Rh Rh Rh Rh Rh Rh Rh Rh Rh Rh Rh Rh Rh Rh Rh Rh Rh Rh Rh Rh Rh Rh Rh Rh Rh Rh Rh Rh Rh Rh Rh Rh Rh Rh Rh Rh Rh Rh Rh Rh Rh Rh Rh Rh Rh Rh Rh Rh Rh Ta Ta Ta Ta Ta Ta Ta Ta Ta Ta Ta Ta Ta N N N N N N N N N N N N N Ta Ta Ta Ta Ta Ta Ta Ta Ta Ta Ta Ta Ta N N N N N N N N N N N N N Ta Ta Ta Ta Ta Ta Ta Ta Ta Ta Ta Ta Ta B", "lowest_form_A": [[0.38, 0.38, 0.05], [-6.38, 5.85, 24.04], [-7.96, 8.1, 24.03], [-3.88, 7.31, 0.05], [3.0, 0.16, 0.05], [-3.61, 5.72, 24.09], [-5.05, 8.05, 24.04], [-6.5, 10.25, 24.09], [0.36, 3.27, 24.04], [-1.03, 5.54, 24.03], [-2.44, 8.08, 24.04], [-3.77, 10.33, 24.04], [3.1, 3.51, 24.03], [1.62, 5.72, 23.97], [0.14, 8.04, 24.04], [-1.14, 10.49, 24.09], [-4.19, 4.28, 20.4], [-6.25, 6.43, 20.37], [3.67, 3.55, 20.37], [2.47, 8.57, 20.37], [1.62, 5.72, 20.35], [0.8, 2.88, 20.37], [0.4, 10.71, 20.4], [-0.43, 7.85, 20.37], [-1.28, 5.03, 20.37], [-7.46, 11.48, 20.4], [-2.5, 10.01, 20.39], [-3.35, 7.15, 20.39], [-5.4, 9.31, 20.39], [-2.53, 3.9, 21.87], [-4.65, 5.93, 21.86], [5.28, 3.03, 21.87], [-6.62, 8.07, 21.86], [3.23, 5.2, 21.83], [-2.97, 11.68, 21.86], [-8.63, 10.22, 21.87], [1.27, 7.37, 21.83], [0.37, 4.59, 21.83], [-5.81, 11.04, 21.86], [-0.8, 9.49, 21.86], [-1.66, 6.72, 21.86], [-3.75, 8.82, 21.84], [-3.75, 8.82, 2.24], [0.29, 1.89, 2.17], [-1.1, 4.19, 2.13], [-2.46, 6.48, 2.16], [-1.02, 8.78, 2.17], [3.0, 1.79, 2.16], [1.64, 4.16, 2.11], [0.27, 6.48, 2.12], [1.66, 8.84, 2.12], [5.68, 1.81, 2.12], [4.31, 4.12, 2.12], [2.96, 6.5, 2.11], [4.33, 8.87, 2.16], [8.35, 1.87, 2.13], [6.97, 4.15, 2.13], [5.6, 6.47, 2.17], [-2.4, 8.03, 4.36], [1.63, 1.07, 4.36], [0.28, 3.41, 4.33], [-1.06, 5.72, 4.33], [0.3, 8.02, 4.32], [4.32, 1.04, 4.33], [2.96, 3.38, 4.32], [1.62, 5.71, 4.31], [2.97, 8.03, 4.32], [7.01, 1.05, 4.31], [5.64, 3.37, 4.31], [4.29, 5.7, 4.32], [-5.1, 8.04, 4.36], [-1.06, 1.08, 4.33], [-2.41, 3.4, 4.32], [-3.77, 5.71, 4.34], [-1.05, 7.26, 6.53], [-2.41, 9.6, 6.52], [1.61, 2.62, 6.53], [0.29, 4.94, 6.54], [1.62, 7.26, 6.52], [0.27, 9.59, 6.49], [4.29, 2.61, 6.49], [2.96, 4.92, 6.51], [4.3, 7.24, 6.49], [2.95, 9.57, 6.48], [7.0, 2.61, 6.47], [5.65, 4.92, 6.49], [-3.74, 7.26, 6.52], [-5.09, 9.58, 6.5], [-1.06, 2.6, 6.5], [-2.39, 4.94, 6.5], [0.24, 6.48, 8.77], [-1.1, 8.85, 8.73], [2.93, 1.84, 8.71], [1.62, 4.13, 8.76], [2.86, 6.42, 8.68], [1.55, 8.81, 8.69], [5.62, 1.85, 8.64], [4.32, 4.15, 8.68], [-5.01, 6.44, 8.68], [4.3, 8.86, 8.63], [8.32, 1.78, 8.65], [-3.7, 4.16, 8.65], [-2.38, 6.51, 8.72], [-3.74, 8.82, 8.71], [0.26, 1.79, 8.73], [-1.04, 4.13, 8.71], [1.62, 5.68, 11.14], [0.17, 8.0, 11.03], [-1.1, 10.49, 10.96], [3.07, 3.5, 11.03], [4.43, 5.69, 11.1], [2.77, 8.08, 11.1], [1.52, 10.37, 10.81], [5.75, 3.43, 10.8], [-3.57, 5.64, 10.99], [-5.0, 8.01, 11.07], [-6.51, 10.27, 10.96], [-2.35, 3.26, 10.83], [-0.98, 5.55, 11.04], [-2.39, 8.07, 11.02], [-3.78, 10.33, 11.02], [0.37, 3.29, 11.04], [-2.53, 3.9, 13.2], [-4.62, 5.95, 13.23], [5.28, 3.05, 13.19], [-6.61, 8.09, 13.24], [3.21, 5.21, 13.27], [2.41, 2.38, 13.22], [2.12, 10.24, 13.2], [1.26, 7.37, 13.26], [0.36, 4.58, 13.26], [-0.44, 1.73, 13.21], [-0.8, 9.5, 13.21], [-1.66, 6.72, 13.22], [-3.73, 8.84, 13.24], [-4.19, 4.29, 14.67], [4.5, 6.44, 14.71], [3.67, 3.56, 14.7], [2.47, 8.58, 14.71], [1.62, 5.72, 14.74], [0.8, 2.88, 14.71], [0.4, 10.72, 14.67], [-0.43, 7.86, 14.71], [-1.28, 5.03, 14.71], [-2.09, 2.17, 14.67], [-2.5, 10.02, 14.68], [-3.34, 7.16, 14.69], [-5.4, 9.32, 14.68], [-2.52, 3.82, 16.1], [-4.59, 5.96, 16.1], [5.34, 3.09, 16.09], [-6.64, 8.12, 16.11], [3.28, 5.24, 16.12], [2.45, 2.38, 16.1], [2.04, 10.26, 16.1], [1.21, 7.4, 16.12], [0.38, 4.53, 16.12], [-5.82, 10.98, 16.1], [-0.85, 9.54, 16.1], [-1.69, 6.68, 16.1], [-3.75, 8.83, 16.1], [-4.17, 4.28, 17.54], [-6.23, 6.44, 17.54], [3.7, 3.56, 17.54], [2.46, 8.6, 17.54], [1.62, 5.72, 17.54], [0.8, 2.86, 17.54], [0.39, 10.73, 17.54], [-0.44, 7.87, 17.54], [-1.28, 5.01, 17.54], [-7.47, 11.46, 17.54], [-2.5, 10.01, 17.54], [-3.34, 7.15, 17.54], [-5.4, 9.31, 17.54], [-2.52, 3.82, 18.98], [-4.59, 5.96, 18.98], [5.34, 3.08, 18.98], [-6.64, 8.11, 18.98], [3.28, 5.24, 18.97], [-2.92, 11.68, 18.97], [-8.7, 10.26, 18.98], [1.22, 7.39, 18.97], [0.38, 4.53, 18.97], [-5.82, 10.98, 18.98], [-0.85, 9.53, 18.98], [-1.69, 6.68, 18.98], [-3.75, 8.82, 18.98], [-1.13, -2.05, 9.84]], "top_of_the_easiest_route_A": [[0.38, 0.38, 0.05], [-6.38, 5.85, 24.04], [-7.96, 8.1, 24.03], [-3.88, 7.31, 0.05], [3.0, 0.16, 0.05], [-3.61, 5.72, 24.09], [-5.05, 8.05, 24.04], [-6.5, 10.25, 24.09], [0.36, 3.27, 24.04], [-1.03, 5.54, 24.03], [-2.44, 8.08, 24.04], [-3.77, 10.33, 24.04], [3.1, 3.51, 24.03], [1.62, 5.72, 23.97], [0.14, 8.04, 24.04], [-1.14, 10.49, 24.09], [-4.19, 4.28, 20.4], [-6.25, 6.43, 20.37], [3.67, 3.55, 20.37], [2.47, 8.57, 20.37], [1.62, 5.72, 20.35], [0.8, 2.88, 20.37], [0.4, 10.71, 20.4], [-0.43, 7.85, 20.37], [-1.28, 5.03, 20.37], [-7.46, 11.48, 20.4], [-2.5, 10.01, 20.39], [-3.35, 7.15, 20.39], [-5.4, 9.31, 20.39], [-2.53, 3.9, 21.87], [-4.65, 5.93, 21.86], [5.28, 3.03, 21.87], [-6.62, 8.07, 21.86], [3.23, 5.2, 21.83], [-2.97, 11.68, 21.86], [-8.63, 10.22, 21.87], [1.27, 7.37, 21.83], [0.37, 4.59, 21.83], [-5.81, 11.04, 21.86], [-0.8, 9.49, 21.86], [-1.66, 6.72, 21.86], [-3.75, 8.82, 21.84], [-3.77, 8.83, 2.24], [0.26, 1.91, 2.16], [-1.13, 4.21, 2.12], [-2.49, 6.5, 2.16], [-1.04, 8.79, 2.17], [2.98, 1.81, 2.16], [1.61, 4.18, 2.11], [0.25, 6.5, 2.11], [1.63, 8.85, 2.12], [5.65, 1.83, 2.11], [4.28, 4.13, 2.11], [2.94, 6.52, 2.11], [4.3, 8.89, 2.15], [8.32, 1.89, 2.12], [6.93, 4.17, 2.12], [5.57, 6.48, 2.16], [-2.44, 8.05, 4.37], [1.59, 1.1, 4.35], [0.24, 3.44, 4.32], [-1.1, 5.74, 4.33], [0.25, 8.05, 4.33], [4.27, 1.07, 4.33], [2.91, 3.41, 4.33], [1.58, 5.74, 4.31], [2.92, 8.06, 4.3], [6.94, 1.09, 4.27], [5.59, 3.4, 4.31], [4.24, 5.71, 4.3], [-5.15, 8.06, 4.34], [-1.1, 1.11, 4.31], [-2.45, 3.43, 4.31], [-3.81, 5.74, 4.33], [-1.1, 7.3, 6.54], [-2.48, 9.63, 6.54], [1.54, 2.65, 6.53], [0.23, 4.97, 6.54], [1.57, 7.29, 6.54], [0.2, 9.63, 6.5], [4.22, 2.65, 6.5], [2.89, 4.97, 6.53], [4.25, 7.24, 6.46], [2.83, 9.65, 6.39], [6.92, 2.65, 6.46], [5.59, 4.96, 6.48], [-3.8, 7.3, 6.53], [-5.16, 9.62, 6.47], [-1.13, 2.64, 6.49], [-2.45, 4.98, 6.49], [0.21, 6.52, 8.76], [-1.17, 8.89, 8.74], [2.85, 1.87, 8.72], [1.55, 4.17, 8.77], [2.89, 6.51, 8.75], [1.49, 8.86, 8.7], [5.53, 1.9, 8.66], [4.24, 4.23, 8.69], [-5.14, 6.52, 8.7], [4.13, 8.83, 8.42], [8.21, 1.84, 8.61], [-3.79, 4.22, 8.62], [-2.45, 6.55, 8.71], [-3.85, 8.84, 8.75], [0.18, 1.83, 8.71], [-1.1, 4.17, 8.68], [1.61, 5.75, 11.12], [0.19, 8.05, 11.01], [-1.18, 10.52, 10.97], [2.98, 3.53, 11.01], [4.31, 5.81, 11.01], [2.78, 8.11, 11.08], [1.43, 10.44, 10.86], [5.65, 3.51, 10.8], [-3.6, 5.64, 10.96], [-4.83, 7.84, 11.23], [-6.66, 10.43, 11.08], [-2.46, 3.36, 10.73], [-1.01, 5.59, 11.04], [-2.34, 8.09, 11.04], [-3.86, 10.34, 11.06], [0.28, 3.32, 11.03], [-2.48, 3.85, 13.18], [-4.61, 5.87, 13.24], [5.34, 3.01, 13.2], [-6.6, 8.05, 13.24], [3.26, 5.19, 13.25], [2.46, 2.37, 13.22], [2.15, 10.2, 13.23], [1.28, 7.36, 13.26], [0.4, 4.58, 13.25], [-0.36, 1.7, 13.27], [-0.76, 9.49, 13.21], [-1.65, 6.7, 13.22], [-3.66, 8.85, 13.28], [-4.15, 4.26, 14.68], [4.53, 6.41, 14.71], [3.71, 3.54, 14.7], [2.5, 8.56, 14.71], [1.65, 5.71, 14.73], [0.84, 2.87, 14.72], [0.44, 10.7, 14.69], [-0.4, 7.84, 14.71], [-1.25, 5.01, 14.7], [-2.05, 2.14, 14.69], [-2.46, 10.01, 14.7], [-3.32, 7.13, 14.69], [-5.36, 9.3, 14.7], [-2.49, 3.8, 16.1], [-4.56, 5.94, 16.11], [5.37, 3.07, 16.1], [-6.62, 8.1, 16.11], [3.3, 5.23, 16.11], [2.48, 2.37, 16.11], [2.07, 10.25, 16.1], [1.24, 7.38, 16.12], [0.4, 4.52, 16.11], [-5.79, 10.97, 16.12], [-0.82, 9.52, 16.1], [-1.67, 6.66, 16.11], [-3.72, 8.81, 16.12], [-4.15, 4.27, 17.54], [-6.22, 6.43, 17.54], [3.71, 3.55, 17.54], [2.48, 8.58, 17.54], [1.64, 5.71, 17.54], [0.82, 2.85, 17.54], [0.41, 10.72, 17.54], [-0.43, 7.86, 17.54], [-1.27, 5.0, 17.54], [-7.46, 11.45, 17.54], [-2.49, 10.01, 17.54], [-3.33, 7.14, 17.54], [-5.39, 9.3, 17.55], [-2.51, 3.81, 18.98], [-4.58, 5.95, 18.98], [5.35, 3.08, 18.98], [-6.63, 8.11, 18.98], [3.28, 5.23, 18.97], [-2.91, 11.68, 18.98], [-8.7, 10.25, 18.98], [1.22, 7.39, 18.97], [0.39, 4.53, 18.97], [-5.81, 10.98, 18.98], [-0.84, 9.53, 18.98], [-1.68, 6.67, 18.98], [-3.74, 8.82, 18.98], [-0.72, -0.53, 10.2]]}, "run_times": ["search for forms and paths on the learned potential PET-MAD, 16 runs (108 to 188 atoms): 2 to 1,630 s each on 8 vCPUs (AMD EPYC, Intel Xeon).", "search for forms and paths on the learned potential PET-MAD (188 atoms): 2,236 s on 16 vCPUs (Intel Xeon).", "force constants on the learned potential PET-MAD, from which DFT's optimiser starts, 14 runs (187 to 188 atoms): 61 to 173 s each on 8 vCPUs (AMD EPYC, Intel Xeon).", "r²SCAN relaxations of forms, paths and saddles in the DFT code, 2 runs (187 to 188 atoms): 429 to 1,139 s each on 16 vCPUs (AMD EPYC).", "r²SCAN single point, with a search for lower electronic states, in the DFT code, 16 runs (108 to 188 atoms): 37 to 126 s each on one H100.", "PBEsol stresses of the perfect crystal, for its lattice, in the DFT code (1 atoms): 6 s on 16 vCPUs (AMD EPYC).", "PBEsol single point, with a search for lower electronic states, in the DFT code, 7 runs (108 to 188 atoms): 23 to 60 s each on one H100.", "RPBE stresses of the perfect crystal, for its lattice, in the DFT code (1 atoms): 5 s on 16 vCPUs (AMD EPYC).", "RPBE single point, with a search for lower electronic states, in the DFT code, 7 runs (108 to 188 atoms): 23 to 70 s each on one H100.", "r²SCAN relaxations of forms, paths and saddles in the DFT code, 15 runs (188 atoms): 20 to 109 s each on one H100.", "r²SCAN single point, with a search for lower electronic states, in the DFT code (187 atoms): 94 s on one H200.", "PBEsol single point, with a search for lower electronic states, in the DFT code, 2 runs (108 to 187 atoms): 21 to 45 s each on one H200.", "RPBE single point, with a search for lower electronic states, in the DFT code, 2 runs (108 to 187 atoms): 22 to 50 s each on one H200.", "r²SCAN relaxations of forms, paths and saddles in the DFT code, 5 runs (108 to 109 atoms): 306 to 1,231 s each on 8 vCPUs (AMD EPYC, Intel Xeon)."]}